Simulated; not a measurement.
{"series": "Reactions with CH3CH2OH in the gas: protolysis, by its H–CH3CH2O, at a precursor's MeCp", "what_changes": "the precursor, which may be a fragment of one or the product of its earlier exchanges, and may never have been made", "about": "These values are gathered from the members' own records, and the series may have further members that aren't given here. A pair of members is compared in the methods that have both. The methods disagree on it if two put it in opposite orders, each by more than any stated margin, and it's otherwise too close to tell if one is within that margin. Signs are counted likewise. A percentage is null where the mean size is within the margin. Agreement between methods doesn't show that they're right.", "quantities": [{"quantity": "the reaction's enthalpy at 298 K, in kJ/mol", "methods_and_checks": ["Single points in def2-TZVPD in PySCF, on ωB97X-D3(BJ) structures (or in a few cases ωB97X-V's) that the learned potential OrbMol-v2 proposed, with harmonic thermal terms. Each is one reaction of free molecules in the gas, which was listed by rule, and the pair may react faster in another way. Against measurements on small molecules, ωB97M-V missed three of our five marks. Its reaction enthalpies are off by 7 kJ/mol on average (8%) in 27 cases with no transition metal, which passed, and by 20 (24%) in 14 with one, which missed. Its 16 rates of abstraction are off threefold on average, which passed. Its 12 other rates are off twentyfold, and their changes between like cases by 106%, which missed. The worst are its only two of transition metals: Ti(NMe2)4 with NH3 is ten million times too slow, for no known reason, and Fe(CO)4 with H2, which changes spin, 20,000 times too fast. Its 20 activation energies are off by 7 kJ/mol (42%), which missed. In that order CCSD(T), which lacks that Ti case, is off by 6%, 16%, elevenfold, eightfold and 21%. Four more cases have no calculated rate. Nearly all the rates are of silanes and germanes, and none is of Mo, W, Ru, Rh or Ir, nor of an exchange between centres, a silylation, an addition to an oxo or a transfer of O."], "members": [{"member": "Pt(MeCp)(CH3)3 + CH3CH2OH → Pt(CH3CH2O)(CH3)3 + MeCpH (MeCp is methylcyclopentadienyl, C6H7)", "ωB97M-V": 150.4, "PW6B95-D3(BJ)": 146.2, "PBE0-D3(BJ)": 144.5, "r²SCAN-D4": 126.9}, {"member": "Rh(MeCp)(chd) + CH3CH2OH → Rh(CH3CH2O)(chd) + MeCpH (MeCp is methylcyclopentadienyl, C6H7) (chd is 1,3-cyclohexadiene, C6H8)", "ωB97M-V": 175.6, "PW6B95-D3(BJ)": 170.1, "PBE0-D3(BJ)": 169.6, "r²SCAN-D4": 153.4}], "agreement": {"margin": 4.0, "all methods": {"on_each_member's_sign": {"agree": 2, "disagree": 0}, "on_each_pair's_order": {"agree": 1, "disagree": 0}}, "PW6B95-D3(BJ) against ωB97M-V": {"on_each_member's_sign": {"agree": 2, "disagree": 0}, "on_each_pair's_order": {"agree": 1, "disagree": 0}, "mean_difference": -4.85, "mean_absolute_difference_as_percent_of_the_mean_size": 3.0, "mean_absolute_difference_in_changes_between_members_as_percent_of_their_mean_size": 5.2}, "PBE0-D3(BJ) against ωB97M-V": {"on_each_member's_sign": {"agree": 2, "disagree": 0}, "on_each_pair's_order": {"agree": 1, "disagree": 0}, "mean_difference": -5.95, "mean_absolute_difference_as_percent_of_the_mean_size": 3.7, "mean_absolute_difference_in_changes_between_members_as_percent_of_their_mean_size": 0.4}, "r²SCAN-D4 against ωB97M-V": {"on_each_member's_sign": {"agree": 2, "disagree": 0}, "on_each_pair's_order": {"agree": 1, "disagree": 0}, "mean_difference": -22.8, "mean_absolute_difference_as_percent_of_the_mean_size": 14.0, "mean_absolute_difference_in_changes_between_members_as_percent_of_their_mean_size": 5.2}}}, {"quantity": "the enthalpy of the fastest path's highest saddle over the free reactants at 298 K, in kJ/mol", "methods_and_checks": ["Single points in def2-TZVPD in PySCF, on ωB97X-D3(BJ) structures (or in a few cases ωB97X-V's) that the learned potential OrbMol-v2 proposed, with harmonic thermal terms. Each is one reaction of free molecules in the gas, which was listed by rule, and the pair may react faster in another way. Against measurements on small molecules, ωB97M-V missed three of our five marks. Its reaction enthalpies are off by 7 kJ/mol on average (8%) in 27 cases with no transition metal, which passed, and by 20 (24%) in 14 with one, which missed. Its 16 rates of abstraction are off threefold on average, which passed. Its 12 other rates are off twentyfold, and their changes between like cases by 106%, which missed. The worst are its only two of transition metals: Ti(NMe2)4 with NH3 is ten million times too slow, for no known reason, and Fe(CO)4 with H2, which changes spin, 20,000 times too fast. Its 20 activation energies are off by 7 kJ/mol (42%), which missed. In that order CCSD(T), which lacks that Ti case, is off by 6%, 16%, elevenfold, eightfold and 21%. Four more cases have no calculated rate. Nearly all the rates are of silanes and germanes, and none is of Mo, W, Ru, Rh or Ir, nor of an exchange between centres, a silylation, an addition to an oxo or a transfer of O."], "members": [{"member": "Pt(MeCp)(CH3)3 + CH3CH2OH → Pt(CH3CH2O)(CH3)3 + MeCpH (MeCp is methylcyclopentadienyl, C6H7)", "ωB97M-V": 86.5, "PW6B95-D3(BJ)": 88.4, "PBE0-D3(BJ)": 74.2, "r²SCAN-D4": 51.7}, {"member": "Rh(MeCp)(chd) + CH3CH2OH → Rh(CH3CH2O)(chd) + MeCpH (MeCp is methylcyclopentadienyl, C6H7) (chd is 1,3-cyclohexadiene, C6H8)", "ωB97M-V": 130.7, "PW6B95-D3(BJ)": 135.3, "PBE0-D3(BJ)": 120.3, "r²SCAN-D4": 100.1}], "agreement": {"margin": 4.0, "all methods": {"on_each_member's_sign": {"agree": 2, "disagree": 0}, "on_each_pair's_order": {"agree": 1, "disagree": 0}}, "PW6B95-D3(BJ) against ωB97M-V": {"on_each_member's_sign": {"agree": 2, "disagree": 0}, "on_each_pair's_order": {"agree": 1, "disagree": 0}, "mean_difference": 3.25, "mean_absolute_difference_as_percent_of_the_mean_size": 3.0, "mean_absolute_difference_in_changes_between_members_as_percent_of_their_mean_size": 6.1}, "PBE0-D3(BJ) against ωB97M-V": {"on_each_member's_sign": {"agree": 2, "disagree": 0}, "on_each_pair's_order": {"agree": 1, "disagree": 0}, "mean_difference": -11.3, "mean_absolute_difference_as_percent_of_the_mean_size": 10.5, "mean_absolute_difference_in_changes_between_members_as_percent_of_their_mean_size": 4.3}, "r²SCAN-D4 against ωB97M-V": {"on_each_member's_sign": {"agree": 2, "disagree": 0}, "on_each_pair's_order": {"agree": 1, "disagree": 0}, "mean_difference": -32.7, "mean_absolute_difference_as_percent_of_the_mean_size": 30.1, "mean_absolute_difference_in_changes_between_members_as_percent_of_their_mean_size": 9.5}}}]}